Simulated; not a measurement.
{"series": "Reactions of SiHF3 in the gas: exchange at Si–F", "what_changes": "the other molecule", "about": "These values are gathered from the members' own records, and the series may have further members that aren't given here. A pair of members is compared in the methods that have both. The methods disagree on it if two put it in opposite orders, each by more than any stated margin, and it's otherwise too close to tell if one is within that margin. Signs are counted likewise. A percentage is null where the mean size is within the margin. Agreement between methods doesn't show that they're right.", "quantities": [{"quantity": "the reaction's enthalpy at 298 K, in kJ/mol", "methods_and_checks": ["Single points in def2-TZVPD in PySCF, on ωB97X-D3(BJ) structures (or in a few cases ωB97X-V's) that the learned potential OrbMol-v2 proposed, with harmonic thermal terms. Each is one reaction of free molecules in the gas, which was listed by rule, and the pair may react faster in another way. Against measurements on small molecules, ωB97M-V missed three of our five marks. Its reaction enthalpies are off by 7 kJ/mol on average (8%) in 27 cases with no transition metal, which passed, and by 20 (24%) in 14 with one, which missed. Its 16 rates of abstraction are off threefold on average, which passed. Its 12 other rates are off twentyfold, and their changes between like cases by 106%, which missed. The worst are its only two of transition metals: Ti(NMe2)4 with NH3 is ten million times too slow, for no known reason, and Fe(CO)4 with H2, which changes spin, 20,000 times too fast. Its 20 activation energies are off by 7 kJ/mol (42%), which missed. In that order CCSD(T), which lacks that Ti case, is off by 6%, 16%, elevenfold, eightfold and 21%. Four more cases have no calculated rate. Nearly all the rates are of silanes and germanes, and none is of Mo, W, Ru, Rh or Ir, nor of an exchange between centres, a silylation, an addition to an oxo or a transfer of O."], "members": [{"member": "SiHF3 + AlH3 → SiH2F2 + AlH2F", "note": "Its own record has doubts.", "ωB97M-V": -28.3, "PW6B95-D3(BJ)": -29.9, "PBE0-D3(BJ)": -28.9, "r²SCAN-D4": -28.0}, {"member": "SiHF3 + BH3 → SiH2F2 + BH2F", "ωB97M-V": 9.8, "PW6B95-D3(BJ)": 4.7, "PBE0-D3(BJ)": 4.8, "r²SCAN-D4": 10.9}, {"member": "SiHF3 + H2 → SiH2F2 + HF", "ωB97M-V": 148.3, "PW6B95-D3(BJ)": 148.1, "PBE0-D3(BJ)": 140.2, "r²SCAN-D4": 156.9}, {"member": "SiHF3 + SiH4 → SiH2F2 + SiH3F", "ωB97M-V": 35.6, "PW6B95-D3(BJ)": 35.2, "PBE0-D3(BJ)": 36.5, "r²SCAN-D4": 39.1}], "agreement": {"margin": 4.0, "all methods": {"on_each_member's_sign": {"agree": 4, "disagree": 0}, "on_each_pair's_order": {"agree": 6, "disagree": 0}}, "PW6B95-D3(BJ) against ωB97M-V": {"on_each_member's_sign": {"agree": 4, "disagree": 0}, "on_each_pair's_order": {"agree": 6, "disagree": 0}, "mean_difference": -1.83, "mean_absolute_difference_as_percent_of_the_mean_size": 3.3, "mean_absolute_difference_in_changes_between_members_as_percent_of_their_mean_size": 2.9}, "PBE0-D3(BJ) against ωB97M-V": {"on_each_member's_sign": {"agree": 4, "disagree": 0}, "on_each_pair's_order": {"agree": 6, "disagree": 0}, "mean_difference": -3.2, "mean_absolute_difference_as_percent_of_the_mean_size": 6.6, "mean_absolute_difference_in_changes_between_members_as_percent_of_their_mean_size": 5.7}, "r²SCAN-D4 against ωB97M-V": {"on_each_member's_sign": {"agree": 4, "disagree": 0}, "on_each_pair's_order": {"agree": 6, "disagree": 0}, "mean_difference": 3.37, "mean_absolute_difference_as_percent_of_the_mean_size": 6.1, "mean_absolute_difference_in_changes_between_members_as_percent_of_their_mean_size": 4.9}}}, {"quantity": "the enthalpy of the fastest path's highest saddle over the free reactants at 298 K, in kJ/mol", "methods_and_checks": ["Single points in def2-TZVPD in PySCF, on ωB97X-D3(BJ) structures (or in a few cases ωB97X-V's) that the learned potential OrbMol-v2 proposed, with harmonic thermal terms. Each is one reaction of free molecules in the gas, which was listed by rule, and the pair may react faster in another way. Against measurements on small molecules, ωB97M-V missed three of our five marks. Its reaction enthalpies are off by 7 kJ/mol on average (8%) in 27 cases with no transition metal, which passed, and by 20 (24%) in 14 with one, which missed. Its 16 rates of abstraction are off threefold on average, which passed. Its 12 other rates are off twentyfold, and their changes between like cases by 106%, which missed. The worst are its only two of transition metals: Ti(NMe2)4 with NH3 is ten million times too slow, for no known reason, and Fe(CO)4 with H2, which changes spin, 20,000 times too fast. Its 20 activation energies are off by 7 kJ/mol (42%), which missed. In that order CCSD(T), which lacks that Ti case, is off by 6%, 16%, elevenfold, eightfold and 21%. Four more cases have no calculated rate. Nearly all the rates are of silanes and germanes, and none is of Mo, W, Ru, Rh or Ir, nor of an exchange between centres, a silylation, an addition to an oxo or a transfer of O."], "members": [{"member": "SiHF3 + AlH3 → SiH2F2 + AlH2F", "note": "Its own record has doubts.", "ωB97M-V": -2.3, "PW6B95-D3(BJ)": -8.5, "PBE0-D3(BJ)": -7.7, "r²SCAN-D4": -11.7}, {"member": "SiHF3 + BH3 → SiH2F2 + BH2F", "ωB97M-V": 55.5, "PW6B95-D3(BJ)": 45.1, "PBE0-D3(BJ)": 43.8, "r²SCAN-D4": 44.4}, {"member": "SiHF3 + H2 → SiH2F2 + HF", "ωB97M-V": 253.7, "PW6B95-D3(BJ)": 253.1, "PBE0-D3(BJ)": 240.5, "r²SCAN-D4": 243.9}, {"member": "SiHF3 + SiH4 → SiH2F2 + SiH3F", "ωB97M-V": 172.7, "PW6B95-D3(BJ)": 165.9, "PBE0-D3(BJ)": 167.0, "r²SCAN-D4": 167.5}], "agreement": {"margin": 4.0, "all methods": {"on_each_member's_sign": {"agree": 3, "disagree": 0, "too_close_to_tell": 1}, "on_each_pair's_order": {"agree": 6, "disagree": 0}}, "PW6B95-D3(BJ) against ωB97M-V": {"on_each_member's_sign": {"agree": 3, "disagree": 0, "too_close_to_tell": 1}, "on_each_pair's_order": {"agree": 6, "disagree": 0}, "mean_difference": -6.0, "mean_absolute_difference_as_percent_of_the_mean_size": 5.0, "mean_absolute_difference_in_changes_between_members_as_percent_of_their_mean_size": 3.4}, "PBE0-D3(BJ) against ωB97M-V": {"on_each_member's_sign": {"agree": 3, "disagree": 0, "too_close_to_tell": 1}, "on_each_pair's_order": {"agree": 6, "disagree": 0}, "mean_difference": -9.0, "mean_absolute_difference_as_percent_of_the_mean_size": 7.4, "mean_absolute_difference_in_changes_between_members_as_percent_of_their_mean_size": 3.3}, "r²SCAN-D4 against ωB97M-V": {"on_each_member's_sign": {"agree": 3, "disagree": 0, "too_close_to_tell": 1}, "on_each_pair's_order": {"agree": 6, "disagree": 0}, "mean_difference": -8.87, "mean_absolute_difference_as_percent_of_the_mean_size": 7.3, "mean_absolute_difference_in_changes_between_members_as_percent_of_their_mean_size": 2.0}}}]}